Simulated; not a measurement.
{"subject": "The ideal tensile strength of the Σ5 (310)[001] symmetric tilt boundary of Cu (fcc), with Zn in place of Cu", "series": ["Tensile strength of the Σ5 (310)[001] symmetric tilt boundary of Cu (fcc) with guests, at 4.9 atoms per nm²", "Tensile strength of grain boundaries of Cu (fcc) with Zn"], "method": "Plane-wave PAW DFT in VASP 6.6.1 (our patched build, which its runs name), at 0 K, without vibrations or spin–orbit coupling. A periodic bicrystal is stretched along its boundaries' normal, with its width held at the bulk's and no shear strain, and its atoms are relaxed at each step. The strength is the highest normal stress on that path. r²SCAN, PBEsol and RPBE each have a path of their own, on their own lattice and with their own random shaking. The cell is too small for a crack or a dislocation to start locally, so this is an ideal strength, far above a real one. The cell has 40 sites, is 3.6 Å across at its narrowest, and has two equivalent boundaries about 12 Å apart. Their starting form was proposed by a search on potentials, relaxed by DFT in our DFT code, and scaled to VASP's lattice. Strains count from that clean cell's height. Each boundary has one Zn atom for every 0.20 nm², started at the site that was lowest for it in a wider cell, though another may be lower at this coverage. Whether so much would gather there isn't tested. A large guest's path starts compressed, and that of a small one on a site may start stretched. The clean boundary is pulled in the same cell, which may be wider than its smallest repeat, and so weaker. The steps are of 3% strain, until the stress has fallen by a fifth, or for three steps after its highest. A bicrystal goes on past such a fall while it has slid more than it has opened, and for up to six steps after its highest while its stress is rising again. Two more, of 1.5% and 0.75%, then start from the highest point so far, and from any earlier peak that it fell a fifth from. Each step's start is shaken by 0.02 Å, and relaxed without symmetry, by an optimiser of ours, to 0.008 eV/Å, or until its stress is 30% under the highest. So a stress that is marked as not fully relaxed shows only where we stopped, and might have fallen to nothing. No test for saddles follows, and the highest point usually lies slightly past an instability. The datasets are Cu and Zn, the cutoff is 450 eV, and the Gaussian smearing is 0.15 eV. The bicrystal's mesh is 8×5×1. Stresses are corrected for the basis's own (Pulay) stress, which was found from the bulk's energies, and is +0.9 GPa in r²SCAN. The k-points that are listed for the lattice's runs are counted before the crystal's symmetry reduced them. The paths have no spin.", "known_errors": "In our tests, other shaking and a finer k-mesh changed 15 strengths of six boundaries by a median 2%, but one by over 10% (Cu with Bi), and moved Cu's stresses before the peak by up to 9% of its strength, and Al's by about 5%. Merely rerunning an Ir boundary that rearranges changed its strength by up to 12%. Doubling the cell's narrow side lowered the strength of Mo's Σ5 (310) by 11%, and made the Σ3 (111) of Mo and W give way sooner too, but didn't change that of NiAl's Σ5 (310). A second code, our DFT code, with the unstretched cell's height and shear relaxed, gave seven r²SCAN strengths from 5% lower to 0.5% higher. ", "lab_check": "This sort passed its lab check, of the sign of a guest's effect in metals, but with no margin. By the median of two or three boundaries, r²SCAN had the right sign for 36 of 37 pairs of guest and metal that mechanical tests find embrittled, and for 4 of 6 that they find strengthened. Three of those six changes are within 2% of zero, and it wrongly has Th weaken Ir by about 30%. Two more pairs had too few values. Most of the measurements are loose, and the strengths' sizes are unchecked.", "the_clean_boundary": {"strain_percent_and_stress_GPa": {"r²SCAN": [[0.0, 1.0], [3.0, 5.9], [6.0, 10.0], [9.0, 12.5], [12.0, 15.1], [15.0, 17.3], [15.75, 17.5], [16.5, 10.7, "not fully relaxed"], [18.0, 11.9, "not fully relaxed"], [21.0, 11.5, "not fully relaxed"], [24.0, 10.8, "not fully relaxed"]], "PBEsol": [[0.0, 0.9], [3.0, 6.2], [6.0, 10.4], [9.0, 13.7], [12.0, 16.0], [15.0, 18.0], [16.5, 18.6], [17.25, 11.4, "not fully relaxed"], [18.0, 12.5, "not fully relaxed"]], "RPBE": [[0.0, 0.6], [3.0, 4.5], [6.0, 7.5], [9.0, 9.6], [12.0, 11.4], [15.0, 12.7], [15.75, 12.6], [16.5, 8.4, "not fully relaxed"], [18.0, 8.3, "not fully relaxed"]]}, "strength_GPa": {"r²SCAN": 17.5, "PBEsol": 18.6, "RPBE": 12.7}, "r²SCAN_at_the_highest_stress": {"mean_sideways_stress_GPa": 12.2, "shear_stress_on_the_plane_GPa": 0.0}, "r²SCAN_structures": {"most_stretched_bond": {"atoms": "Cu–Cu", "length_A": {"at_0_percent": 2.89, "at_the_highest_stress": 4.15}, "its_nearer_atom_from_a_boundary_A": 0.0}, "roomiest_hole": {"at_0_percent": {"radius_to_the_nearest_nucleus_A": 2.0, "that_atom's_first_distance_from_a_boundary_A": 2}, "at_the_highest_stress": {"radius_to_the_nearest_nucleus_A": 2.2, "that_atom's_first_distance_from_a_boundary_A": 1}, "at_24_percent_not_fully_relaxed": {"radius_to_the_nearest_nucleus_A": 3.0, "that_atom's_first_distance_from_a_boundary_A": 2}}, "largest_sideways_slip_between_neighbours_A": {"at_the_highest_stress": 0.2, "at_24_percent_not_fully_relaxed": 2.2}}}, "the_boundary_with_Zn": {"strain_percent_and_stress_GPa": {"r²SCAN": [[0.0, -0.6], [3.0, 4.7], [6.0, 8.8], [9.0, 12.5], [12.0, 15.4], [15.0, 16.7], [15.75, 11.2, "not fully relaxed"], [16.5, 10.1, "not fully relaxed"], [18.0, 11.7, "not fully relaxed"]], "PBEsol": [[0.0, -0.6], [3.0, 4.8], [6.0, 9.2], [9.0, 12.9], [12.0, 15.9], [15.0, 17.6], [16.5, 18.3], [17.25, 18.6], [18.0, 12.2, "not fully relaxed"], [21.0, 10.4, "not fully relaxed"]], "RPBE": [[0.0, -0.6], [3.0, 3.5], [6.0, 6.6], [9.0, 9.4], [12.0, 11.6], [15.0, 12.6], [15.75, 12.9], [16.5, 8.4, "not fully relaxed"], [18.0, 8.3, "not fully relaxed"]]}, "strength_GPa": {"r²SCAN": 16.7, "PBEsol": 18.6, "RPBE": 12.9}, "r²SCAN_at_the_highest_stress": {"mean_sideways_stress_GPa": 11.2, "shear_stress_on_the_plane_GPa": 0.3}, "r²SCAN_structures": {"most_stretched_bond": {"atoms": "Cu–Zn", "length_A": {"at_0_percent": 2.92, "at_the_highest_stress": 3.99}, "its_nearer_atom_from_a_boundary_A": 0.0}, "roomiest_hole": {"at_0_percent": {"radius_to_the_nearest_nucleus_A": 2.0, "that_atom's_first_distance_from_a_boundary_A": 1}, "at_the_highest_stress": {"radius_to_the_nearest_nucleus_A": 2.2, "that_atom's_first_distance_from_a_boundary_A": 1}, "at_18_percent_not_fully_relaxed": {"radius_to_the_nearest_nucleus_A": 2.7, "that_atom's_first_distance_from_a_boundary_A": 0}}, "largest_sideways_slip_between_neighbours_A": {"at_the_highest_stress": 0.2, "at_18_percent_not_fully_relaxed": 1.3}}}, "result": {"strength_GPa": {"r²SCAN": 16.7, "PBEsol": 18.6, "RPBE": 12.9}, "change_from_the_clean_boundary_percent": {"r²SCAN": -4.7, "PBEsol": 0.1, "RPBE": 1.1}, "agreement": "The methods span 31% of the highest strength. In r²SCAN, PBEsol and RPBE it's within 10% of the clean boundary, which is too close to tell."}, "structure": {"about": "The bicrystal at its highest stress, relaxed in r²SCAN, in Cartesian Å. Its boundaries began near 0.5 and 0.0 of its height.", "cell": [[3.583, 0.0, 0.0], [0.0, 5.665, 0.0], [0.0, 0.0, 26.811]], "atoms": ["Cu 0.90 0.83 0.07", "Cu 0.92 3.13 1.31", "Cu 2.71 1.38 1.98", "Cu 0.92 5.36 2.64", "Cu 2.71 3.66 3.25", "Cu 0.92 1.98 3.83", "Cu 2.71 0.28 4.49", "Cu 0.92 4.25 5.12", "Cu 2.71 2.55 5.76", "Cu 0.92 0.86 6.38", "Cu 2.71 4.84 7.02", "Cu 0.92 3.14 7.64", "Cu 2.71 1.45 8.28", "Cu 0.92 5.42 8.91", "Cu 2.71 3.72 9.57", "Cu 0.92 2.03 10.15", "Cu 2.71 0.33 10.76", "Cu 0.92 4.31 11.43", "Cu 2.71 2.56 12.08", "Cu 2.69 4.83 13.35", "Cu 2.68 2.69 14.80", "Cu 0.89 4.37 15.38", "Cu 2.68 0.38 15.99", "Cu 0.88 2.07 16.67", "Cu 2.68 3.76 17.27", "Cu 0.88 5.43 17.91", "Cu 2.67 1.45 18.53", "Cu 0.88 3.13 19.17", "Cu 2.67 4.82 19.79", "Cu 0.88 0.83 20.43", "Cu 2.67 2.52 21.05", "Cu 0.88 4.20 21.69", "Cu 2.67 0.22 22.31", "Cu 0.88 1.89 22.95", "Cu 2.68 3.58 23.55", "Cu 0.89 5.27 24.23", "Cu 2.68 1.28 24.84", "Cu 0.89 2.96 25.42", "Zn 0.89 1.00 14.00", "Zn 2.68 4.65 -0.59"]}, "run_times": ["r²SCAN stresses of the perfect crystal, for its lattice, in VASP (1 atoms): 138 s on 16 vCPUs (AMD EPYC).", "PBEsol stresses of the perfect crystal, for its lattice, in VASP (1 atoms): 50 s on 16 vCPUs (AMD EPYC).", "RPBE stresses of the perfect crystal, for its lattice, in VASP (1 atoms): 86 s on 16 vCPUs (AMD EPYC).", "r²SCAN relaxation in VASP, 20 runs (40 atoms): 963 to 6,742 s each on 32 vCPUs (AMD EPYC, Intel Xeon).", "PBEsol relaxation in VASP, 19 runs (40 atoms): 345 to 6,182 s each on 32 vCPUs (AMD EPYC, Intel Xeon).", "RPBE relaxation in VASP, 18 runs (40 atoms): 440 to 3,608 s each on 32 vCPUs (AMD EPYC, Intel Xeon)."]}